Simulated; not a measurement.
{"series": "On the (111) face of a bixbyite oxide, Zn(CH₃)₂ converts the oxide: a metal atom leaves with CH₃ ligands, and the rest of the reagent stays", "what_changes": "the compound", "about": "These values are gathered from the members' own records, and the series may have further members that aren't given here. A pair of members is compared in the methods that have both. The methods disagree on it if two put it in opposite orders, each by more than any stated margin, and it's otherwise too close to tell if one is within that margin. Signs are counted likewise. A percentage is null where the mean size is within the margin. Agreement between methods doesn't show that they're right.", "quantities": [{"quantity": "the energy of the conversion, in eV", "methods_and_checks": ["A model of a step in thermal atomic layer etching. Materials and reagents are varied systematically, so this pair needn't be a known or workable etch. Each value is the energy of its equation's right side less the left, so a large positive one is a very unfavourable step. What isn't in square brackets is a gas. Each gas is the one written molecule, though some would condense or form dimers, as those of Al and Ga do strongly. A conversion counts from the free reagent and the bare surface, so it includes the binding of all that stays. The merely adsorbed reagent may lie far lower, so a negative value doesn't show that the oxide is etched. Plane-wave PAW DFT, with no zero-point terms. Learned potentials proposed the structures, r²SCAN+rVV10 converged them, and any other method is a single point on those. RPBE has no dispersion term, so can put a state that dispersion binds, as it does a large adsorbed molecule, far too high. This sort of step hasn't been checked against measurements on surfaces. With two or more ligands on the atom, one search alone can miss a far lower form. "], "members": [{"member": "In₂O₃", "note": "[surface] + 2 Zn(CH₃)₂ → [converted surface, 1 CH₃] + In(CH₃)₃. By a learned potential, the surface with 2 Zn in place of its In atom, and 1 CH₃ adsorbed is metastable by about 0.9 eV.", "r²SCAN+rVV10": -0.44, "HSE06-D3(BJ)": -0.51, "rev-vdW-DF2": -0.25, "RPBE": 0.18, "ωB97M-V": -0.42}, {"member": "Y₂O₃", "note": "[surface] + 2 Zn(CH₃)₂ → [converted surface, 1 CH₃] + Y(CH₃)₃.", "r²SCAN+rVV10": 4.68, "HSE06-D3(BJ)": 4.73, "rev-vdW-DF2": 5.03, "RPBE": 5.22, "ωB97M-V": 4.89}], "agreement": {"margin": 0.03, "all methods but RPBE": {"on_each_member's_sign": {"agree": 2, "disagree": 0}, "on_each_pair's_order": {"agree": 1, "disagree": 0}}, "all methods": {"on_each_member's_sign": {"agree": 1, "disagree": 1}, "on_each_pair's_order": {"agree": 1, "disagree": 0}}, "HSE06-D3(BJ) against r²SCAN+rVV10": {"on_each_member's_sign": {"agree": 2, "disagree": 0}, "on_each_pair's_order": {"agree": 1, "disagree": 0}, "mean_difference": -0.01, "mean_absolute_difference_as_percent_of_the_mean_size": 2.3, "mean_absolute_difference_in_changes_between_members_as_percent_of_their_mean_size": 2.3}, "rev-vdW-DF2 against r²SCAN+rVV10": {"on_each_member's_sign": {"agree": 2, "disagree": 0}, "on_each_pair's_order": {"agree": 1, "disagree": 0}, "mean_difference": 0.27, "mean_absolute_difference_as_percent_of_the_mean_size": 10.5, "mean_absolute_difference_in_changes_between_members_as_percent_of_their_mean_size": 3.1}, "ωB97M-V against r²SCAN+rVV10": {"on_each_member's_sign": {"agree": 2, "disagree": 0}, "on_each_pair's_order": {"agree": 1, "disagree": 0}, "mean_difference": 0.115, "mean_absolute_difference_as_percent_of_the_mean_size": 4.5, "mean_absolute_difference_in_changes_between_members_as_percent_of_their_mean_size": 3.7}, "RPBE against r²SCAN+rVV10": {"on_each_member's_sign": {"agree": 1, "disagree": 1}, "on_each_pair's_order": {"agree": 1, "disagree": 0}, "mean_difference": 0.58, "mean_absolute_difference_as_percent_of_the_mean_size": 22.7, "mean_absolute_difference_in_changes_between_members_as_percent_of_their_mean_size": 1.6}}}]}